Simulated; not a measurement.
{"material": "Cmce KO(111) on R-3 ZnPtF₆(01-12)", "family": "junctions of semiconductors and insulators", "design": {"substrate": "ZnPtF6", "film": "KO", "fit": 1}, "method": "One abrupt interface between two stoichiometric slabs in vacuum, at 0 K, with the film strained to the substrate. Indices are on the axes of each space group's standard setting. Each crystal was relaxed beforehand in r²SCAN+rVV10 in VASP. The learned potential PET-MAD ranked its faces and endings, and with D3 chose the arrangement, and but for magnetic metals and some other magnets set the film's thinning and inner displacements and each slab's far face, which DFT holds as they are. r²SCAN+rVV10 in our DFT code (PAW, 480 eV, dipole correction) relaxed up to 6 Å on each side of the interface, and the same atoms of each slab alone, for up to three pairs of endings. The values are those of the pair with the highest work of separation less the cost of its two cuts, which is the potential's less what the bare slabs gain in DFT. Band edges are those of the unstrained bulk crystals in HSE06, plus any spin–orbit shift from r²SCAN in VASP, lined up by the atoms' potentials in each slab's middle, and followed to the interface along any field there.", "check_against_measurements": {"summary": "The valence offsets were compared with published measurements on 103 pairs, whatever face was measured, and the conduction offsets on 40, many of them derived from measured gaps. They were 0.91 and 0.93 eV off (root mean square). Half of the valence offsets were within 0.38 eV, but 19 missed by over 1 eV, and the worst by 3.9 eV. Sorted afterwards, those with a face that is said to be made neutral by a partly filled plane, or with a warning of a field, did no better than predicting no change, and those with a gap of over 6 eV were about 1.2 eV off. The work and the dipole are unchecked. About a fifth of the library was added after this comparison: most of its magnets, ordered alloys and semimetals, every crystal of over 24 atoms, and those with Pr, Nd or a noble gas.", "properties": {"valence offset": {"bar": "missed, with a mean error in a change of 0.92 eV, against a bar of 0.35 and 1.76 for predicting no change", "least_change_taken_as_resolved": "0.95 eV"}, "conduction offset": {"bar": "missed, with a mean error in a change of 0.70 eV, against a bar of 0.35 and 1.42 for predicting no change", "least_change_taken_as_resolved": "0.95 eV"}}}, "known_limit": "Our DFT code often warns that a k-mesh, which is shifted off Γ, lacks the crystal's symmetry. For 107 bulk crystals with that warning, the HSE06 gaps were within 0.1 eV of VASP's. Its effect on the slabs is untested.", "warnings": ["Nothing tests how far the two crystals would react in time, or whether this interface could be grown. Other faces, endings or oxygen contents can give very different values."], "caution": "Some of these results are doubtful; see the notes after them.", "substrate": {"formula": "ZnPtF6", "space_group": "R-3", "lattice_lengths_A": [4.885, 4.885, 13.763], "face": "(01-12)", "cells_in_the_ending": 1, "outer_planes_before_relaxing": "F, F₂ at 1.2 Å, ZnPt at 1.8 Å, F₂ at 2.4 Å (the cut goes through a plane of F₂, and leaves it partly filled, with F)", "on_the_relaxed_bare_face": "each element's outermost atom lies at a depth of 0.0 Å for F, 1.7 Å for Pt and 1.9 Å for Zn", "hse06_gap_eV": 4.27, "r2scan_rvv10_gap_without_spin_orbit_coupling_eV": 2.73, "spin_orbit_coupling_included": true, "bare_ionisation_energy_eV": 10.17, "bare_electron_affinity_eV": 5.9}, "film": {"formula": "KO", "space_group": "Cmce", "lattice_lengths_A": [6.664, 6.911, 6.423], "face": "(111)", "cells_in_the_ending": 1, "outer_planes_before_relaxing": "K, KO at 0.7 Å, O₂ at 1.3 Å, KO at 1.9 Å", "on_the_relaxed_bare_face": "each element's outermost atom lies at a depth of 0.0 Å for K and 0.5 Å for O", "note": "The lattice lengths are the unstrained crystal's, and the bare levels the strained film's.", "hse06_gap_eV": 4.24, "r2scan_rvv10_gap_without_spin_orbit_coupling_eV": 2.93, "spin_orbit_coupling_included": false, "bare_ionisation_energy_eV": 3.17, "bare_electron_affinity_eV": -1.07}, "fit": "2 cells of KO(111) on 3 of ZnPtF₆(01-12), with [1-10] along [2-1-10], in 78.9 Å² and 200 atoms; the film is strained by +2.5% and +0.1% in the plane and −0.9% along its normal", "values": {"valence_offset_eV": 2.31, "conduction_offset_eV": 2.28, "work_of_separation_J_per_m2": 1.08, "shortest_distance_across_A": 2.39, "interface_dipole_eV": -4.69, "alignment": "staggered (type II), with the lower conduction edge in ZnPtF₆ and the higher valence edge in KO"}, "standard_errors": {}, "definitions": {"valence_offset_eV": "The film's valence edge less the substrate's.", "conduction_offset_eV": "The film's conduction edge less the substrate's.", "work_of_separation_J_per_m2": "The energy to part the interface into two relaxed slabs, with the film still strained.", "shortest_distance_across_A": "The shortest distance between an atom of the substrate and one of the film.", "interface_dipole_eV": "How far joining raises the film's levels against the substrate's, from where a common vacuum level puts them."}, "search": ["the learned potential PET-MAD, with D3's dispersion, relaxed 32 placings, and has a work of separation of 1.30 J/m² for this one", "ZnPtF₆ ends, before relaxing and in one cell of its face, in F, F₂ at 1.2 Å, ZnPt at 1.8 Å, F₂ at 2.4 Å (the cut goes through a plane of F₂, and leaves it partly filled, with F)", "KO ends, before relaxing and in one cell of its face, in K, KO at 0.7 Å, O₂ at 1.3 Å, KO at 1.9 Å"], "other_endings": [], "bonding": "shortest distance across 2.39 Å (K–F, the film's atom first); contacts within 1.17 times their covalent radii and 0.7 Å of both atoms' shortest: K–F 22.8 per nm² at 2.39–2.98 Å", "structure": {"cell_A": [[4.885, 0.0, 0.0], [0.0, 16.156, 0.0], [0.0, 0.0, 50.4]], "symbols": "F F F Zn Pt F F F F F F Zn Pt F F F F F F Zn Pt F F F F F F Zn Pt F F F F F F Zn Pt F F F F F F Zn Pt F F F F F F Zn Pt F F F F F F Zn Pt F F F F F F Zn Pt F F F F F F Zn Pt F F F F F F Zn Pt F F F F F F Zn Pt F F F F F F Zn Pt F F F F F F Zn Pt F F F F F F Zn Pt F F F K K O O O O K K K K O O O O K K K K O O O O K K K K O O O O K K K K O O O O K K K K O O O O K K K K O O O O K K K K O O O O K K K K O O O O K K K K O O O O K K", "substrate_atoms": 120, "positions_from_the_learned_potential_A": [[3.17, 4.91, 6.62], [0.87, 0.3, 7.79], [1.58, 3.0, 7.77], [0.08, 1.94, 8.53], [2.44, 4.66, 8.35], [3.28, 0.95, 8.9], [4.01, 3.64, 8.88], [1.68, 4.38, 10.17], [0.84, 1.69, 10.32], [3.33, 2.42, 11.44], [4.09, 5.15, 11.46], [2.43, 4.13, 12.02], [0.01, 1.43, 12.06], [0.8, 3.12, 12.62], [1.59, 0.46, 12.64], [4.09, 1.19, 13.81], [3.23, 3.89, 13.88], [0.85, 4.62, 15.06], [1.64, 1.96, 15.07], [0.0, 0.95, 15.65], [2.44, 3.65, 15.65], [3.24, 5.33, 16.22], [4.03, 2.68, 16.24], [1.65, 3.4, 17.42], [0.79, 0.72, 17.48], [3.3, 1.45, 18.66], [4.09, 4.18, 18.68], [2.45, 3.17, 19.22], [4.88, 0.48, 19.23], [0.86, 2.13, 19.88], [1.52, 4.86, 19.99], [4.05, 0.19, 20.98], [3.42, 2.87, 21.11], [1.32, 3.63, 22.64], [2.04, 0.87, 22.54], [0.37, 16.02, 22.4], [2.92, 2.56, 22.98], [3.9, 4.2, 23.55], [4.51, 1.48, 23.48], [2.39, 2.34, 24.85], [3.17, 10.29, 6.62], [0.87, 5.69, 7.79], [1.58, 8.38, 7.77], [0.08, 7.33, 8.53], [2.44, 10.05, 8.35], [3.28, 6.34, 8.9], [4.01, 9.02, 8.88], [1.68, 9.76, 10.17], [0.84, 7.07, 10.32], [3.33, 7.8, 11.44], [4.09, 10.53, 11.46], [2.43, 9.52, 12.02], [0.01, 6.82, 12.06], [0.8, 8.5, 12.62], [1.59, 5.85, 12.64], [4.09, 6.57, 13.81], [3.23, 9.28, 13.88], [0.85, 10.0, 15.06], [1.64, 7.35, 15.07], [0.0, 6.34, 15.65], [2.44, 9.03, 15.65], [3.24, 10.72, 16.22], [4.03, 8.06, 16.24], [1.65, 8.79, 17.42], [0.79, 6.11, 17.48], [3.3, 6.83, 18.66], [4.09, 9.56, 18.68], [2.45, 8.56, 19.23], [0.0, 5.87, 19.24], [0.87, 7.51, 19.91], [1.52, 10.22, 19.99], [4.03, 5.59, 21.0], [3.38, 8.23, 21.24], [1.31, 8.98, 22.74], [2.07, 6.24, 22.81], [0.38, 5.34, 22.42], [2.95, 7.99, 23.12], [3.88, 9.66, 23.57], [4.53, 6.9, 23.59], [2.46, 7.84, 25.05], [3.17, 15.68, 6.62], [0.87, 11.07, 7.79], [1.58, 13.77, 7.77], [0.08, 12.72, 8.53], [2.44, 15.43, 8.35], [3.28, 11.72, 8.9], [4.01, 14.41, 8.88], [1.68, 15.15, 10.17], [0.84, 12.46, 10.32], [3.33, 13.19, 11.44], [4.09, 15.92, 11.46], [2.43, 14.9, 12.02], [0.01, 12.21, 12.06], [0.8, 13.89, 12.62], [1.59, 11.23, 12.64], [4.09, 11.96, 13.81], [3.23, 14.66, 13.88], [0.85, 15.39, 15.06], [1.64, 12.73, 15.07], [0.0, 11.73, 15.65], [2.44, 14.42, 15.65], [3.24, 16.1, 16.22], [4.03, 13.45, 16.24], [1.65, 14.17, 17.42], [0.79, 11.49, 17.48], [3.3, 12.22, 18.66], [4.09, 14.95, 18.68], [2.44, 13.94, 19.23], [4.88, 11.24, 19.23], [0.84, 12.9, 19.88], [1.51, 15.61, 20.0], [4.03, 10.94, 20.97], [3.35, 13.63, 21.13], [1.3, 14.35, 22.76], [2.08, 11.6, 22.62], [0.4, 10.64, 22.36], [2.94, 13.31, 23.01], [3.83, 15.02, 23.48], [4.58, 12.27, 23.36], [2.57, 13.05, 24.93], [1.79, 8.72, 43.78], [0.23, 12.26, 43.25], [4.28, 9.65, 43.25], [1.77, 6.34, 42.66], [2.63, 5.12, 42.51], [0.25, 9.86, 42.02], [4.21, 7.25, 42.01], [2.74, 10.81, 41.32], [1.85, 5.83, 40.09], [0.34, 9.33, 39.39], [4.34, 6.76, 39.42], [1.86, 11.48, 38.89], [2.8, 10.31, 38.74], [0.33, 6.94, 38.21], [4.33, 12.46, 38.23], [2.81, 7.88, 37.53], [1.97, 11.01, 36.3], [0.44, 6.44, 35.59], [4.45, 11.95, 35.62], [1.98, 8.58, 35.08], [2.91, 7.42, 34.93], [0.45, 12.13, 34.4], [4.45, 9.57, 34.42], [2.93, 4.98, 33.72], [2.08, 8.12, 32.49], [0.56, 11.62, 31.79], [4.56, 9.06, 31.81], [2.09, 5.69, 31.28], [2.97, 12.56, 31.13], [0.58, 9.25, 30.64], [4.52, 6.73, 30.39], [3.04, 10.01, 29.77], [1.99, 5.08, 28.66], [0.03, 8.34, 26.22], [4.44, 6.05, 27.82], [1.96, 10.68, 27.37], [3.33, 10.61, 27.26], [0.31, 5.6, 26.67], [0.14, 12.28, 25.95], [2.75, 5.35, 25.61], [1.79, 0.64, 43.78], [0.23, 4.19, 43.25], [4.28, 1.57, 43.25], [1.77, 14.42, 42.66], [2.63, 13.19, 42.51], [0.25, 1.78, 42.02], [4.21, 15.33, 42.01], [2.74, 2.74, 41.32], [1.85, 13.91, 40.09], [0.34, 1.25, 39.39], [4.34, 14.84, 39.42], [1.86, 3.4, 38.89], [2.8, 2.23, 38.74], [0.33, 15.02, 38.21], [4.33, 4.38, 38.23], [2.81, 15.95, 37.53], [1.97, 2.93, 36.3], [0.44, 14.51, 35.59], [4.45, 3.88, 35.62], [1.98, 0.51, 35.08], [2.91, 15.49, 34.93], [0.45, 4.05, 34.4], [4.45, 1.49, 34.42], [2.93, 13.06, 33.72], [2.08, 0.04, 32.49], [0.56, 3.54, 31.79], [4.56, 0.98, 31.81], [2.09, 13.77, 31.28], [2.98, 4.5, 31.15], [0.59, 1.17, 30.65], [4.53, 14.72, 30.56], [3.11, 2.15, 29.98], [2.27, 13.17, 28.49], [0.8, 0.72, 28.13], [4.68, 14.31, 27.97], [2.44, 2.78, 27.57], [3.23, 1.55, 27.52], [0.69, 14.68, 26.87], [0.0, 2.92, 25.92], [3.12, 15.55, 25.93]], "relaxed_positions_A": [[3.17, 4.91, 6.62], [0.87, 0.3, 7.79], [1.58, 3.0, 7.77], [0.08, 1.94, 8.53], [2.44, 4.66, 8.35], [3.28, 0.95, 8.9], [4.01, 3.64, 8.88], [1.68, 4.38, 10.17], [0.84, 1.69, 10.32], [3.33, 2.42, 11.44], [4.09, 5.15, 11.46], [2.43, 4.13, 12.02], [0.01, 1.43, 12.06], [0.8, 3.12, 12.62], [1.59, 0.46, 12.64], [4.09, 1.19, 13.81], [3.23, 3.89, 13.88], [0.85, 4.62, 15.06], [1.64, 1.96, 15.07], [0.0, 0.95, 15.65], [2.44, 3.65, 15.65], [3.24, 5.33, 16.22], [4.03, 2.68, 16.24], [1.65, 3.4, 17.42], [0.79, 0.72, 17.48], [3.3, 1.45, 18.66], [4.09, 4.18, 18.68], [2.46, 3.17, 19.29], [4.88, 0.47, 19.22], [0.82, 2.13, 19.82], [1.57, 4.88, 19.86], [4.04, 0.21, 20.96], [3.34, 2.86, 21.1], [1.08, 3.56, 22.33], [1.79, 0.92, 22.43], [0.1, 16.17, 22.62], [2.7, 2.65, 22.95], [3.82, 4.25, 23.66], [4.27, 1.56, 23.64], [2.06, 2.49, 24.78], [3.17, 10.29, 6.62], [0.87, 5.69, 7.79], [1.58, 8.38, 7.77], [0.08, 7.33, 8.53], [2.44, 10.05, 8.35], [3.28, 6.34, 8.9], [4.01, 9.02, 8.88], [1.68, 9.76, 10.17], [0.84, 7.07, 10.32], [3.33, 7.8, 11.44], [4.09, 10.53, 11.46], [2.43, 9.52, 12.02], [0.01, 6.82, 12.06], [0.8, 8.5, 12.62], [1.59, 5.85, 12.64], [4.09, 6.57, 13.81], [3.23, 9.28, 13.88], [0.85, 10.0, 15.06], [1.64, 7.35, 15.07], [0.0, 6.34, 15.65], [2.44, 9.03, 15.65], [3.24, 10.72, 16.22], [4.03, 8.06, 16.24], [1.65, 8.79, 17.42], [0.79, 6.11, 17.48], [3.3, 6.83, 18.66], [4.09, 9.56, 18.68], [2.46, 8.56, 19.31], [-0.0, 5.86, 19.24], [0.83, 7.5, 19.85], [1.59, 10.29, 19.8], [4.1, 5.57, 21.0], [3.38, 8.2, 21.01], [1.35, 9.23, 22.25], [1.88, 5.95, 23.17], [0.2, 5.44, 22.65], [2.95, 8.34, 22.93], [5.16, 10.34, 24.6], [4.45, 7.18, 23.56], [2.55, 8.39, 24.88], [3.17, 15.68, 6.62], [0.87, 11.07, 7.79], [1.58, 13.77, 7.77], [0.08, 12.72, 8.53], [2.44, 15.43, 8.35], [3.28, 11.72, 8.9], [4.01, 14.41, 8.88], [1.68, 15.15, 10.17], [0.84, 12.46, 10.32], [3.33, 13.19, 11.44], [4.09, 15.92, 11.46], [2.43, 14.9, 12.02], [0.01, 12.21, 12.06], [0.8, 13.89, 12.62], [1.59, 11.23, 12.64], [4.09, 11.96, 13.81], [3.23, 14.66, 13.88], [0.85, 15.39, 15.06], [1.64, 12.73, 15.07], [0.0, 11.73, 15.65], [2.44, 14.42, 15.65], [3.24, 16.1, 16.22], [4.03, 13.45, 16.24], [1.65, 14.17, 17.42], [0.79, 11.49, 17.48], [3.3, 12.22, 18.66], [4.09, 14.95, 18.68], [2.43, 13.91, 19.25], [4.88, 11.24, 19.24], [0.79, 12.92, 19.83], [1.55, 15.64, 19.85], [4.12, 10.95, 21.01], [3.22, 13.67, 21.07], [1.0, 14.44, 22.51], [1.76, 11.79, 22.43], [-0.22, 10.31, 22.81], [2.62, 13.41, 22.91], [3.54, 15.1, 23.48], [4.18, 12.37, 23.32], [2.13, 13.24, 24.78], [1.71, 8.69, 43.78], [0.15, 12.23, 43.25], [4.2, 9.62, 43.24], [1.69, 6.31, 42.65], [2.55, 5.08, 42.51], [0.17, 9.82, 42.01], [4.13, 7.21, 42.01], [2.66, 10.78, 41.32], [1.77, 5.79, 40.08], [0.26, 9.29, 39.39], [4.26, 6.73, 39.42], [1.78, 11.44, 38.89], [2.72, 10.27, 38.74], [0.25, 6.91, 38.2], [4.25, 12.42, 38.22], [2.73, 7.84, 37.52], [1.89, 10.98, 36.29], [0.36, 6.4, 35.59], [4.37, 11.92, 35.61], [1.9, 8.55, 35.08], [2.83, 7.38, 34.93], [0.37, 12.09, 34.4], [4.37, 9.53, 34.42], [2.84, 4.95, 33.72], [2.0, 8.08, 32.48], [0.48, 11.59, 31.78], [4.48, 9.03, 31.81], [2.01, 5.66, 31.27], [2.9, 12.54, 31.1], [0.5, 9.21, 30.65], [4.47, 6.67, 30.43], [2.97, 10.04, 29.8], [1.99, 5.08, 28.63], [0.19, 8.49, 26.11], [4.41, 5.88, 27.78], [1.52, 10.77, 27.67], [2.82, 11.0, 27.39], [0.38, 5.78, 26.65], [-0.17, 12.33, 25.94], [2.78, 5.89, 25.47], [1.71, 0.61, 43.78], [0.15, 4.15, 43.25], [4.2, 1.54, 43.24], [1.69, 14.39, 42.65], [2.55, 13.16, 42.51], [0.17, 1.75, 42.01], [4.13, 15.29, 42.01], [2.66, 2.7, 41.32], [1.77, 13.87, 40.08], [0.26, 1.22, 39.39], [4.26, 14.81, 39.42], [1.78, 3.36, 38.89], [2.72, 2.2, 38.74], [0.25, 14.98, 38.2], [4.25, 4.35, 38.22], [2.73, 15.92, 37.52], [1.89, 2.9, 36.29], [0.36, 14.48, 35.59], [4.37, 3.84, 35.61], [1.9, 0.47, 35.08], [2.83, 15.46, 34.93], [0.37, 4.01, 34.4], [4.37, 1.45, 34.42], [2.84, 13.03, 33.72], [2.0, 0.01, 32.48], [0.48, 3.51, 31.78], [4.48, 0.95, 31.81], [2.01, 13.74, 31.27], [2.91, 4.47, 31.12], [0.5, 1.14, 30.63], [4.45, 14.7, 30.59], [3.0, 2.1, 30.02], [2.05, 13.28, 28.56], [0.65, 0.8, 28.1], [4.49, 14.44, 27.94], [2.38, 2.79, 27.58], [3.12, 1.57, 27.49], [0.51, 14.74, 26.87], [-0.23, 3.17, 25.97], [2.93, 15.58, 25.93]], "largest_force_eV_per_A": 0.028}, "notes_on_the_results": {"warnings": ["ZnPtF₆'s bare levels, and so the dipole, are those of its partly filled plane, and may be far from a real surface's. So may the line-up, where the crystals hardly bond.", "The slab of KO carries a field, by which its levels are put 0.13 eV higher at the interface than in its middle. The values are less sure for that.", "The joined cell has next to no gap in r²SCAN, so the offsets depend on how the states there are filled.", "The joined cell has rearranged, moving an atom of F in ZnPtF₆ by 2.3 Å and an atom of K in KO by 1.9 Å, and another search could end elsewhere.", "The crystals have begun to react or mix, and the values include that. These atoms have lost at least half of their shortest bonds to their own crystal, and are bonded to the other: 2 F of ZnPtF₆ (from Pt to K) and 1 K of KO (from O to F)."]}, "run_times": ["structure search with the learned potential PET-MAD and D3 (200 atoms): 912 s on 16 vCPUs (AMD EPYC).", "r²SCAN+rVV10 potentials and edges of a bulk crystal in our DFT code, 2 runs (8 atoms): 4 to 7 s each on 16 vCPUs (AMD EPYC).", "HSE06 band edges of a bulk crystal in our DFT code, 2 runs (8 atoms): 7 to 16 s each on 16 vCPUs (AMD EPYC, Intel Xeon).", "r²SCAN+rVV10 relaxation of a slab in our DFT code, 4 runs (80 to 200 atoms): 176 to 4,167 s each on 16 vCPUs (AMD EPYC, Intel Xeon).", "r²SCAN+rVV10 single point of a slab in our DFT code, 3 runs (80 to 200 atoms): 75 to 438 s each on 16 vCPUs (Intel Xeon)."]}